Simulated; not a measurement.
{"material": "R-3m RbLaO₂(0001) on Fm-3m HfO₂(111)", "family": "junctions of semiconductors and insulators", "design": {"substrate": "HfO2 Fm-3m", "film": "RbLaO2", "fit": 1}, "method": "One abrupt interface between two stoichiometric slabs in vacuum, at 0 K, with the film strained to the substrate. Indices are on the axes of each space group's standard setting. Each crystal was relaxed beforehand in r²SCAN+rVV10 in VASP. The learned potential PET-MAD ranked its faces and endings, and with D3 chose the arrangement, and but for magnetic metals and some other magnets set the film's thinning and inner displacements and each slab's far face, which DFT holds as they are. r²SCAN+rVV10 in our DFT code (PAW, 480 eV, dipole correction) relaxed up to 6 Å on each side of the interface, and the same atoms of each slab alone, for up to three pairs of endings. The values are those of the pair with the highest work of separation less the cost of its two cuts, which is the potential's less what the bare slabs gain in DFT. Band edges are those of the unstrained bulk crystals in HSE06, plus any spin–orbit shift from r²SCAN in VASP, lined up by the atoms' potentials in each slab's middle, and followed to the interface along any field there.", "check_against_measurements": {"summary": "The valence offsets were compared with published measurements on 103 pairs, whatever face was measured, and the conduction offsets on 40, many of them derived from measured gaps. They were 0.91 and 0.93 eV off (root mean square). Half of the valence offsets were within 0.38 eV, but 19 missed by over 1 eV, and the worst by 3.9 eV. Sorted afterwards, those with a face that is said to be made neutral by a partly filled plane, or with a warning of a field, did no better than predicting no change, and those with a gap of over 6 eV were about 1.2 eV off. The work and the dipole are unchecked. About a fifth of the library was added after this comparison: most of its magnets, ordered alloys and semimetals, every crystal of over 24 atoms, and those with Pr, Nd or a noble gas.", "properties": {"valence offset": {"bar": "missed, with a mean error in a change of 0.92 eV, against a bar of 0.35 and 1.76 for predicting no change", "least_change_taken_as_resolved": "0.95 eV"}, "conduction offset": {"bar": "missed, with a mean error in a change of 0.70 eV, against a bar of 0.35 and 1.42 for predicting no change", "least_change_taken_as_resolved": "0.95 eV"}}}, "known_limit": "Our DFT code often warns that a k-mesh, which is shifted off Γ, lacks the crystal's symmetry. For 107 bulk crystals with that warning, the HSE06 gaps were within 0.1 eV of VASP's. Its effect on the slabs is untested.", "warnings": ["Nothing tests how far the two crystals would react in time, or whether this interface could be grown. Other faces, endings or oxygen contents can give very different values."], "caution": "Some of these results are doubtful; see the notes after them.", "substrate": {"formula": "HfO2", "space_group": "Fm-3m", "lattice_lengths_A": [5.038, 5.038, 5.038], "face": "(111)", "cells_in_the_ending": 1, "outer_planes_before_relaxing": "O, Hf at 0.7 Å, O at 1.5 Å, O at 2.9 Å", "on_the_relaxed_bare_face": "each element's outermost atom lies at a depth of 0.0 Å for O and 0.8 Å for Hf", "hse06_gap_eV": 5.43, "r2scan_rvv10_gap_without_spin_orbit_coupling_eV": 4.29, "spin_orbit_coupling_included": true, "bare_ionisation_energy_eV": 7.86, "bare_electron_affinity_eV": 2.43}, "film": {"formula": "RbLaO2", "space_group": "R-3m", "lattice_lengths_A": [3.722, 3.722, 19.47], "face": "(0001)", "cells_in_the_ending": 2, "outer_planes_before_relaxing": "Rb, O₂ at 2.1 Å", "on_the_relaxed_bare_face": "each element's outermost atom lies at a depth of 0.0 Å for Rb, 1.7 Å for O and 2.9 Å for La", "note": "The lattice lengths are the unstrained crystal's, and the bare levels the strained film's.", "hse06_gap_eV": 4.75, "r2scan_rvv10_gap_without_spin_orbit_coupling_eV": 3.78, "spin_orbit_coupling_included": true, "bare_ionisation_energy_eV": 2.17, "bare_electron_affinity_eV": -2.58}, "fit": "2 cells of RbLaO₂(0001) on 2 of HfO₂(111), with [11-20] along [10-1], in 22.0 Å² and 66 atoms; the film is strained by −4.3% and −4.3% in the plane and +3.1% along its normal", "values": {"valence_offset_eV": 4.25, "conduction_offset_eV": 3.56, "work_of_separation_J_per_m2": 0.25, "shortest_distance_across_A": 3.32, "interface_dipole_eV": -1.45, "alignment": "staggered (type II), with the lower conduction edge in HfO₂ and the higher valence edge in RbLaO₂"}, "standard_errors": {"valence_offset_eV": 0.2, "conduction_offset_eV": 0.2, "interface_dipole_eV": 0.2}, "definitions": {"valence_offset_eV": "The film's valence edge less the substrate's.", "conduction_offset_eV": "The film's conduction edge less the substrate's.", "work_of_separation_J_per_m2": "The energy to part the interface into two relaxed slabs, with the film still strained.", "shortest_distance_across_A": "The shortest distance between an atom of the substrate and one of the film.", "interface_dipole_eV": "How far joining raises the film's levels against the substrate's, from where a common vacuum level puts them.", "standard_errors": "Rough allowances for tied endings, a field in a slab, charge in r²SCAN's bands or a semimetal's gap on the k-mesh. They aren't statistical, and leave out the method's own error."}, "search": ["the learned potential PET-MAD, with D3's dispersion, relaxed 32 placings, and has a work of separation of 0.92 J/m² for this one", "HfO₂ ends, before relaxing and in one cell of its face, in O, Hf at 0.7 Å, O at 1.5 Å, O at 2.9 Å", "RbLaO₂(0001) is made neutral by a partly filled outer plane, and ends, before relaxing and in 2 cells of its face, in Rb, O₂ at 2.1 Å"], "other_endings": [], "bonding": "shortest distance across 3.32 Å (Rb–O, the film's atom first); contacts within 1.17 times their covalent radii and 0.7 Å of both atoms' shortest: Rb–O 9.1 per nm² at 3.32–3.33 Å", "structure": {"cell_A": [[3.562, 0.0, 0.0], [0.0, 6.17, 0.0], [0.0, 0.0, 56.0]], "symbols": "O Hf O O Hf O O Hf O O Hf O O Hf O O Hf O O Hf O O Hf O O Hf O O Hf O O Hf O O Hf O O Hf O O Hf O Rb O O La La O O Rb Rb O O La La O O Rb Rb O O La La O O Rb", "substrate_atoms": 42, "positions_from_the_learned_potential_A": [[0.0, 2.06, 7.39], [3.56, 6.16, 8.18], [1.78, 1.03, 8.92], [0.0, 6.17, 10.32], [1.78, 1.03, 11.06], [3.56, 2.06, 11.79], [1.78, 1.03, 13.26], [0.0, 2.06, 13.98], [0.0, 0.0, 14.71], [0.0, 2.06, 16.16], [0.0, 0.0, 16.89], [1.78, 1.03, 17.62], [0.0, 0.0, 19.07], [1.78, 1.03, 19.8], [0.0, 2.06, 20.53], [1.78, 1.06, 22.05], [3.56, 2.07, 22.69], [3.56, 6.1, 23.46], [0.0, 1.99, 24.85], [3.56, 0.03, 25.56], [1.79, 1.15, 26.54], [1.78, 5.14, 7.39], [1.78, 3.08, 8.18], [0.0, 4.11, 8.92], [1.78, 3.08, 10.32], [3.56, 4.11, 11.06], [1.78, 5.14, 11.79], [3.56, 4.11, 13.26], [1.78, 5.14, 13.98], [1.78, 3.09, 14.71], [1.78, 5.14, 16.16], [1.78, 3.09, 16.89], [3.56, 4.11, 17.62], [1.78, 3.09, 19.07], [0.0, 4.11, 19.8], [1.78, 5.14, 20.53], [0.0, 4.09, 21.99], [1.78, 5.14, 22.68], [1.79, 3.16, 23.52], [1.78, 5.23, 24.99], [1.78, 3.09, 25.6], [0.0, 4.02, 26.44], [3.55, 2.45, 48.61], [3.56, 4.22, 46.62], [1.77, 1.33, 46.81], [3.55, 0.17, 45.64], [1.77, 3.27, 45.36], [3.55, 2.18, 44.16], [1.77, 5.39, 44.26], [1.77, 1.2, 42.18], [3.55, 4.28, 42.18], [1.77, 3.25, 40.1], [3.55, 0.17, 40.1], [1.77, 5.31, 38.83], [3.55, 2.23, 38.83], [1.77, 1.2, 37.57], [3.55, 4.28, 37.57], [3.55, 0.17, 35.49], [1.77, 3.25, 35.49], [3.55, 2.27, 33.57], [1.77, 5.25, 33.48], [3.55, 4.28, 32.07], [1.77, 1.19, 32.31], [3.55, 0.23, 31.11], [1.77, 3.15, 30.96], [3.56, 2.05, 29.01]], "relaxed_positions_A": [[0.0, 2.06, 7.39], [3.56, 6.16, 8.18], [1.78, 1.03, 8.92], [0.0, 6.17, 10.32], [1.78, 1.03, 11.06], [3.56, 2.06, 11.79], [1.78, 1.03, 13.26], [0.0, 2.06, 13.98], [0.0, 0.0, 14.71], [0.0, 2.06, 16.16], [0.0, 0.0, 16.89], [1.78, 1.03, 17.62], [0.0, 0.0, 19.07], [1.78, 1.03, 19.8], [0.0, 2.06, 20.53], [1.78, 1.07, 22.04], [3.56, 2.07, 22.71], [3.56, 6.11, 23.44], [0.0, 1.98, 24.83], [3.56, 0.02, 25.58], [1.78, 1.13, 26.49], [1.78, 5.14, 7.39], [1.78, 3.08, 8.18], [0.0, 4.11, 8.92], [1.78, 3.08, 10.32], [3.56, 4.11, 11.06], [1.78, 5.14, 11.79], [3.56, 4.11, 13.26], [1.78, 5.14, 13.98], [1.78, 3.09, 14.71], [1.78, 5.14, 16.16], [1.78, 3.09, 16.89], [3.56, 4.11, 17.62], [1.78, 3.09, 19.07], [0.0, 4.11, 19.8], [1.78, 5.14, 20.53], [-0.0, 4.08, 21.98], [1.78, 5.14, 22.72], [1.78, 3.16, 23.52], [1.78, 5.24, 24.94], [1.78, 3.08, 25.62], [-0.0, 4.04, 26.36], [3.56, 2.47, 48.7], [3.56, 4.23, 46.7], [1.78, 1.34, 46.9], [3.56, 0.19, 45.72], [1.78, 3.28, 45.44], [3.56, 2.19, 44.24], [1.78, 5.4, 44.34], [1.78, 1.21, 42.26], [3.56, 4.3, 42.26], [1.78, 3.27, 40.18], [3.56, 0.18, 40.18], [1.78, 5.33, 38.92], [3.56, 2.24, 38.92], [1.78, 1.21, 37.65], [3.56, 4.3, 37.65], [3.56, 0.18, 35.57], [1.78, 3.27, 35.57], [3.56, 2.3, 33.56], [1.78, 5.24, 33.45], [3.56, 4.3, 32.07], [1.78, 1.21, 32.39], [3.56, 0.27, 31.11], [1.78, 3.13, 30.9], [3.56, 2.0, 29.16]], "largest_force_eV_per_A": 0.058}, "notes_on_the_results": {"warnings": ["Alone, the slab of RbLaO₂ carries a field, by which its bare levels were moved 0.14 eV.", "In the slab of RbLaO₂, the elements' potentials have shifted from the bulk's by amounts that differ by 0.36 eV, and their mean places its edges.", "Alone, the slab of RbLaO₂ has states deep in its gap, as a face that isn't fully reconstructed does. Its bare levels, the dipole and the work may therefore be far from a real surface's, and so may the line-up where the crystals hardly bond.", "In r²SCAN's narrower gaps the two crystals' bands overlap, so charge that passes between them may make the offsets too small."]}, "run_times": ["structure search with the learned potential PET-MAD and D3 (66 atoms): 143 s on 16 vCPUs (AMD EPYC).", "r²SCAN+rVV10 potentials and edges of a bulk crystal in our DFT code, 2 runs (3 to 4 atoms): 7 to 8 s each on 16 vCPUs (AMD EPYC, Intel Xeon).", "HSE06 band edges of a bulk crystal in our DFT code, 2 runs (3 to 4 atoms): 8 s each on 16 vCPUs (AMD EPYC, Intel Xeon).", "r²SCAN+rVV10 relaxation of a slab in our DFT code, 2 runs (24 to 66 atoms): 185 to 1,483 s each on 16 vCPUs (AMD EPYC, Intel Xeon).", "r²SCAN+rVV10 single point of a slab in our DFT code, 2 runs (24 to 66 atoms): 69 to 357 s each on 16 vCPUs (AMD EPYC).", "r²SCAN+rVV10 relaxation of a slab in our DFT code (42 atoms): 79 s on 16 vCPUs (AMD EPYC).", "r²SCAN+rVV10 single point of a slab in our DFT code (42 atoms): 31 s on 16 vCPUs (AMD EPYC)."]}